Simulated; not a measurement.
{"series": "Diffusion of Ar along the Σ3 (112)[1-10] symmetric tilt boundary of metals", "what_changes": "the host", "about": "These values are gathered from the members' own records, and the series may have further members that aren't given here. A pair of members is compared in the methods that have both. The methods disagree on it if two put it in opposite orders, each by more than any stated margin, and it's otherwise too close to tell if one is within that margin. Signs are counted likewise. A percentage is null where the mean size is within the margin. Agreement between methods doesn't show that they're right.", "quantities": [{"quantity": "activation energy in the easiest direction, in eV", "methods_and_checks": ["r²SCAN forms and saddles in the DFT code, from a learned potential's search, with the other methods as single points on those structures, scaled to their own lattices. They're at 0 K, with one defect in a small periodic cell. Each activation energy counts from the lowest state in its own cell, so a boundary that binds the mover can have a higher one than the crystal and still carry more. H, B, C, N and O were made to travel only as interstitials. This sort missed its lab check, of activation energies in metals. Differences between guests in one metal were off by 0.41 eV, or 148% of their measured size. Differences between metals' self-diffusion were off by 0.50 eV, or 54% of their measured size. Most guests' measurements are of the triple product, which includes segregation, and were compared with the route's top over the guest in the perfect crystal. The median of three of our higher-energy boundaries stood for a polycrystal. Each was taken in its easiest direction, though a real polycrystal needs the harder ones too."], "members": [{"member": "Mo (bcc)", "r²SCAN": 3.53, "PBEsol": 3.73, "RPBE": 3.37}, {"member": "Ta (bcc)", "note": "For Ar in place of Ta, with one Ta vacancy, at the boundary: in this narrow cell it can travel through its periodic image, by a closed row of displaced atoms or by leaving a part of itself behind, which is no lone defect's route. Such forms, and the hops whose proposed paths do so, were set aside. ", "r²SCAN": 2.04, "PBEsol": 2.07, "RPBE": 2.21}], "agreement": {"margin": 0.05, "all methods": {"on_each_member's_sign": {"agree": 2, "disagree": 0}, "on_each_pair's_order": {"agree": 1, "disagree": 0}}, "PBEsol against r²SCAN": {"on_each_member's_sign": {"agree": 2, "disagree": 0}, "on_each_pair's_order": {"agree": 1, "disagree": 0}, "mean_difference": 0.115, "mean_absolute_difference_as_percent_of_the_mean_size": 4.1, "mean_absolute_difference_in_changes_between_members_as_percent_of_their_mean_size": 11.4}, "RPBE against r²SCAN": {"on_each_member's_sign": {"agree": 2, "disagree": 0}, "on_each_pair's_order": {"agree": 1, "disagree": 0}, "mean_difference": 0.005, "mean_absolute_difference_as_percent_of_the_mean_size": 5.9, "mean_absolute_difference_in_changes_between_members_as_percent_of_their_mean_size": 22.1}}}, {"quantity": "segregation energy of the lowest state, in eV (negative where it's bound)", "methods_and_checks": ["r²SCAN forms and saddles in the DFT code, from a learned potential's search, with the other methods as single points on those structures, scaled to their own lattices. They're at 0 K, with one defect in a small periodic cell. Each activation energy counts from the lowest state in its own cell, so a boundary that binds the mover can have a higher one than the crystal and still carry more. H, B, C, N and O were made to travel only as interstitials. This sort missed its lab check, of activation energies in metals. Differences between guests in one metal were off by 0.41 eV, or 148% of their measured size. Differences between metals' self-diffusion were off by 0.50 eV, or 54% of their measured size. Most guests' measurements are of the triple product, which includes segregation, and were compared with the route's top over the guest in the perfect crystal. The median of three of our higher-energy boundaries stood for a polycrystal. Each was taken in its easiest direction, though a real polycrystal needs the harder ones too."], "members": [{"member": "Mo (bcc)", "r²SCAN": -0.74, "PBEsol": -0.54, "RPBE": -0.59}, {"member": "Ta (bcc)", "note": "For Ar in place of Ta, with one Ta vacancy, at the boundary: in this narrow cell it can travel through its periodic image, by a closed row of displaced atoms or by leaving a part of itself behind, which is no lone defect's route. Such forms, and the hops whose proposed paths do so, were set aside. ", "r²SCAN": -0.29, "PBEsol": -0.29, "RPBE": -0.28}], "agreement": {"margin": 0.05, "all methods": {"on_each_member's_sign": {"agree": 2, "disagree": 0}, "on_each_pair's_order": {"agree": 1, "disagree": 0}}, "PBEsol against r²SCAN": {"on_each_member's_sign": {"agree": 2, "disagree": 0}, "on_each_pair's_order": {"agree": 1, "disagree": 0}, "mean_difference": 0.1, "mean_absolute_difference_as_percent_of_the_mean_size": 19.4, "mean_absolute_difference_in_changes_between_members_as_percent_of_their_mean_size": 44.4}, "RPBE against r²SCAN": {"on_each_member's_sign": {"agree": 2, "disagree": 0}, "on_each_pair's_order": {"agree": 1, "disagree": 0}, "mean_difference": 0.08, "mean_absolute_difference_as_percent_of_the_mean_size": 15.5, "mean_absolute_difference_in_changes_between_members_as_percent_of_their_mean_size": 31.1}}}, {"quantity": "activation energy in the easiest direction less the perfect crystal's, in eV", "methods_and_checks": ["r²SCAN forms and saddles in the DFT code, from a learned potential's search, with the other methods as single points on those structures, scaled to their own lattices. They're at 0 K, with one defect in a small periodic cell. Each activation energy counts from the lowest state in its own cell, so a boundary that binds the mover can have a higher one than the crystal and still carry more. H, B, C, N and O were made to travel only as interstitials. This sort missed its lab check, of activation energies in metals. Differences between guests in one metal were off by 0.41 eV, or 148% of their measured size. Differences between metals' self-diffusion were off by 0.50 eV, or 54% of their measured size. Most guests' measurements are of the triple product, which includes segregation, and were compared with the route's top over the guest in the perfect crystal. The median of three of our higher-energy boundaries stood for a polycrystal. Each was taken in its easiest direction, though a real polycrystal needs the harder ones too."], "members": [{"member": "Mo (bcc)", "r²SCAN": -0.23, "PBEsol": -0.06, "RPBE": -0.08}, {"member": "Ta (bcc)", "note": "For Ar in place of Ta, with one Ta vacancy, at the boundary: in this narrow cell it can travel through its periodic image, by a closed row of displaced atoms or by leaving a part of itself behind, which is no lone defect's route. Such forms, and the hops whose proposed paths do so, were set aside. ", "r²SCAN": 0.1, "PBEsol": 0.05, "RPBE": 0.09}], "agreement": {"margin": 0.05, "all methods": {"on_each_member's_sign": {"agree": 1, "disagree": 0, "too_close_to_tell": 1}, "on_each_pair's_order": {"agree": 1, "disagree": 0}}, "PBEsol against r²SCAN": {"on_each_member's_sign": {"agree": 1, "disagree": 0, "too_close_to_tell": 1}, "on_each_pair's_order": {"agree": 1, "disagree": 0}, "mean_difference": 0.06, "mean_absolute_difference_as_percent_of_the_mean_size": 66.7, "mean_absolute_difference_in_changes_between_members_as_percent_of_their_mean_size": 66.7}, "RPBE against r²SCAN": {"on_each_member's_sign": {"agree": 2, "disagree": 0}, "on_each_pair's_order": {"agree": 1, "disagree": 0}, "mean_difference": 0.07, "mean_absolute_difference_as_percent_of_the_mean_size": 48.5, "mean_absolute_difference_in_changes_between_members_as_percent_of_their_mean_size": 48.5}}}, {"quantity": "activation energy of that mover's dilute flux in the easiest direction less the perfect crystal's, in eV (with the segregation energy counted)", "methods_and_checks": ["r²SCAN forms and saddles in the DFT code, from a learned potential's search, with the other methods as single points on those structures, scaled to their own lattices. They're at 0 K, with one defect in a small periodic cell. Each activation energy counts from the lowest state in its own cell, so a boundary that binds the mover can have a higher one than the crystal and still carry more. H, B, C, N and O were made to travel only as interstitials. This sort missed its lab check, of activation energies in metals. Differences between guests in one metal were off by 0.41 eV, or 148% of their measured size. Differences between metals' self-diffusion were off by 0.50 eV, or 54% of their measured size. Most guests' measurements are of the triple product, which includes segregation, and were compared with the route's top over the guest in the perfect crystal. The median of three of our higher-energy boundaries stood for a polycrystal. Each was taken in its easiest direction, though a real polycrystal needs the harder ones too."], "members": [{"member": "Mo (bcc)", "r²SCAN": -0.97, "PBEsol": -0.59, "RPBE": -0.67}, {"member": "Ta (bcc)", "note": "For Ar in place of Ta, with one Ta vacancy, at the boundary: in this narrow cell it can travel through its periodic image, by a closed row of displaced atoms or by leaving a part of itself behind, which is no lone defect's route. Such forms, and the hops whose proposed paths do so, were set aside. ", "r²SCAN": -0.18, "PBEsol": -0.24, "RPBE": -0.19}], "agreement": {"margin": 0.05, "all methods": {"on_each_member's_sign": {"agree": 2, "disagree": 0}, "on_each_pair's_order": {"agree": 1, "disagree": 0}}, "PBEsol against r²SCAN": {"on_each_member's_sign": {"agree": 2, "disagree": 0}, "on_each_pair's_order": {"agree": 1, "disagree": 0}, "mean_difference": 0.16, "mean_absolute_difference_as_percent_of_the_mean_size": 38.3, "mean_absolute_difference_in_changes_between_members_as_percent_of_their_mean_size": 55.7}, "RPBE against r²SCAN": {"on_each_member's_sign": {"agree": 2, "disagree": 0}, "on_each_pair's_order": {"agree": 1, "disagree": 0}, "mean_difference": 0.145, "mean_absolute_difference_as_percent_of_the_mean_size": 27.0, "mean_absolute_difference_in_changes_between_members_as_percent_of_their_mean_size": 39.2}}}]}